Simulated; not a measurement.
{"material": "R-3m B₆P(0001) on Fm-3m ZrO₂(111)", "family": "junctions of semiconductors and insulators", "design": {"substrate": "ZrO2 Fm-3m", "film": "B6P", "fit": 1}, "method": "One abrupt interface between two stoichiometric slabs in vacuum, at 0 K, with the film strained to the substrate. Indices are on the axes of each space group's standard setting. Each crystal was relaxed beforehand in r²SCAN+rVV10 in VASP. The learned potential PET-MAD ranked its faces and endings, and with D3 chose the arrangement, and but for magnetic metals and some other magnets set the film's thinning and inner displacements and each slab's far face, which DFT holds as they are. r²SCAN+rVV10 in our DFT code (PAW, 480 eV, dipole correction) relaxed up to 6 Å on each side of the interface, and the same atoms of each slab alone, for up to three pairs of endings. The values are those of the pair with the highest work of separation less the cost of its two cuts, which is the potential's less what the bare slabs gain in DFT. Band edges are those of the unstrained bulk crystals in HSE06, plus any spin–orbit shift from r²SCAN in VASP, lined up by the atoms' potentials in each slab's middle, and followed to the interface along any field there.", "check_against_measurements": {"summary": "The valence offsets were compared with published measurements on 103 pairs, whatever face was measured, and the conduction offsets on 40, many of them derived from measured gaps. They were 0.91 and 0.93 eV off (root mean square). Half of the valence offsets were within 0.38 eV, but 19 missed by over 1 eV, and the worst by 3.9 eV. Sorted afterwards, those with a face that is said to be made neutral by a partly filled plane, or with a warning of a field, did no better than predicting no change, and those with a gap of over 6 eV were about 1.2 eV off. The work and the dipole are unchecked. About a fifth of the library was added after this comparison: most of its magnets, ordered alloys and semimetals, every crystal of over 24 atoms, and those with Pr, Nd or a noble gas.", "properties": {"valence offset": {"bar": "missed, with a mean error in a change of 0.92 eV, against a bar of 0.35 and 1.76 for predicting no change", "least_change_taken_as_resolved": "0.95 eV"}, "conduction offset": {"bar": "missed, with a mean error in a change of 0.70 eV, against a bar of 0.35 and 1.42 for predicting no change", "least_change_taken_as_resolved": "0.95 eV"}}}, "known_limit": "Our DFT code often warns that a k-mesh, which is shifted off Γ, lacks the crystal's symmetry. For 107 bulk crystals with that warning, the HSE06 gaps were within 0.1 eV of VASP's. Its effect on the slabs is untested.", "warnings": ["Nothing tests how far the two crystals would react in time, or whether this interface could be grown. Other faces, endings or oxygen contents can give very different values."], "substrate": {"formula": "ZrO2", "space_group": "Fm-3m", "lattice_lengths_A": [5.081, 5.081, 5.081], "face": "(111)", "cells_in_the_ending": 1, "outer_planes_before_relaxing": "O, Zr at 0.7 Å, O at 1.5 Å, O at 2.9 Å", "on_the_relaxed_bare_face": "each element's outermost atom lies at a depth of 0.0 Å for O and 0.8 Å for Zr", "hse06_gap_eV": 5.0, "r2scan_rvv10_gap_without_spin_orbit_coupling_eV": 3.89, "spin_orbit_coupling_included": true, "bare_ionisation_energy_eV": 7.88, "bare_electron_affinity_eV": 2.89}, "film": {"formula": "B6P", "space_group": "R-3m", "lattice_lengths_A": [5.972, 5.972, 11.814], "face": "(0001)", "cells_in_the_ending": 1, "outer_planes_before_relaxing": "B₃, P at 0.5 Å, B₃ at 1.1 Å, B₃ at 1.7 Å", "on_the_relaxed_bare_face": "each element's outermost atom lies at a depth of 0.0 Å for B and 0.2 Å for P", "note": "The lattice lengths are the unstrained crystal's, and the bare levels the strained film's.", "hse06_gap_eV": 3.2, "r2scan_rvv10_gap_without_spin_orbit_coupling_eV": 2.64, "spin_orbit_coupling_included": false, "bare_ionisation_energy_eV": 7.26, "bare_electron_affinity_eV": 4.06}, "fit": "1 cell of B₆P(0001) on 3 of ZrO₂(111), with [2-1-10] along [1-21], in 33.5 Å² and 133 atoms; the film is strained by +4.2% and +4.2% in the plane and −1.4% along its normal", "values": {"valence_offset_eV": 1.5, "conduction_offset_eV": -0.29, "work_of_separation_J_per_m2": 1.97, "shortest_distance_across_A": 1.42, "interface_dipole_eV": 0.89, "alignment": "straddling (type I), with the lower conduction edge in B₆P and the higher valence edge in B₆P"}, "standard_errors": {}, "definitions": {"valence_offset_eV": "The film's valence edge less the substrate's.", "conduction_offset_eV": "The film's conduction edge less the substrate's.", "work_of_separation_J_per_m2": "The energy to part the interface into two relaxed slabs, with the film still strained.", "shortest_distance_across_A": "The shortest distance between an atom of the substrate and one of the film.", "interface_dipole_eV": "How far joining raises the film's levels against the substrate's, from where a common vacuum level puts them."}, "search": ["the learned potential PET-MAD, with D3's dispersion, relaxed 32 placings, and has a work of separation of 2.81 J/m² for this one", "ZrO₂ ends, before relaxing and in one cell of its face, in O, Zr at 0.7 Å, O at 1.5 Å, O at 2.9 Å", "B₆P ends, before relaxing and in one cell of its face, in B₃, P at 0.5 Å, B₃ at 1.1 Å, B₃ at 1.7 Å"], "other_endings": [], "bonding": "shortest distance across 1.42 Å (B–O, the film's atom first); contacts within 1.17 times their covalent radii and 0.7 Å of both atoms' shortest: B–O 8.9 per nm² at 1.42–1.44 Å, P–Zr 3.0 per nm² at 2.89 Å", "structure": {"cell_A": [[0.0, 6.223, 0.0], [-5.389, -3.111, 0.0], [0.0, 0.0, 51.84]], "symbols": "O Zr O O Zr O O Zr O O Zr O O Zr O O Zr O O Zr O O Zr O O Zr O O Zr O O Zr O O Zr O O Zr O O Zr O O Zr O O Zr O O Zr O O Zr O O Zr O O Zr O O Zr O B B B P B B B B B B P B B B B B B P B B B B B B P B B B B B B P B B B B B B P B B B B B B P B B B B B B P B B B B B B P B B B B B B P B B B", "substrate_atoms": 63, "positions_from_the_learned_potential_A": [[-3.59, 2.07, 6.59], [-3.59, -0.01, 7.39], [-1.79, 1.04, 8.13], [-3.59, -0.0, 9.53], [-1.8, 1.03, 10.28], [-3.59, 2.07, 11.01], [-1.8, 1.04, 12.48], [-3.59, 2.07, 13.21], [-3.59, 0.0, 13.94], [-3.59, 2.07, 15.41], [-3.59, -0.0, 16.14], [-1.8, 1.04, 16.88], [-3.59, -0.0, 18.34], [-1.8, 1.04, 19.08], [-3.59, 2.07, 19.81], [-1.76, 1.07, 21.32], [-3.59, 2.02, 21.94], [-3.59, 0.0, 22.61], [-3.62, 1.9, 24.32], [-3.6, -0.0, 25.04], [-1.39, 1.31, 26.0], [-5.39, -1.04, 6.59], [-0.0, 6.21, 7.39], [-3.59, 4.15, 8.13], [-5.39, 3.11, 9.53], [-3.6, -2.08, 10.28], [-5.39, -1.04, 11.01], [-3.59, -2.07, 12.48], [-5.39, -1.04, 13.21], [-0.0, 0.0, 13.94], [-5.39, -1.04, 15.41], [-0.0, 0.0, 16.14], [-3.59, -2.07, 16.88], [-0.0, 0.0, 18.34], [-3.59, -2.07, 19.08], [-5.39, -1.04, 19.81], [-3.58, 4.11, 21.32], [-5.34, -1.01, 21.94], [-5.39, 3.11, 22.8], [-5.22, -0.97, 24.31], [-0.0, 0.0, 24.85], [-3.56, 3.67, 26.0], [-1.79, 5.19, 6.59], [-1.8, 3.1, 7.39], [-5.39, 1.04, 8.13], [-1.8, 3.11, 9.53], [-0.0, 4.15, 10.28], [-1.8, 5.18, 11.01], [-0.0, 4.15, 12.48], [-1.8, 5.19, 13.21], [-1.8, 3.11, 13.94], [-1.8, 5.19, 15.41], [-1.8, 3.11, 16.14], [-0.0, 4.15, 16.88], [-1.8, 3.11, 18.34], [0.0, 4.15, 19.08], [-1.8, 5.19, 19.81], [-0.04, 4.16, 21.32], [-1.84, -1.01, 21.94], [-1.8, 3.11, 22.88], [-1.94, -0.92, 24.32], [-1.8, 3.11, 24.94], [-0.43, 4.37, 26.0], [-3.12, 0.81, 45.24], [-4.52, 0.01, 45.25], [-3.12, -0.8, 45.25], [-5.39, -3.11, 44.99], [-4.47, -1.51, 44.36], [-1.84, 0.01, 44.36], [-4.46, 1.52, 44.36], [-2.74, 1.48, 43.69], [-5.29, 0.0, 43.7], [-2.74, -1.47, 43.7], [-1.8, 3.12, 43.21], [-4.15, -0.96, 42.67], [-2.48, 0.0, 42.67], [-4.15, 0.97, 42.67], [-4.83, -2.13, 41.55], [-1.13, 0.0, 41.55], [-4.82, 2.14, 41.55], [-1.8, 3.11, 40.95], [-0.82, 4.79, 40.52], [-3.73, 3.13, 40.51], [-0.84, 1.43, 40.51], [-4.57, -1.67, 39.83], [-1.66, -0.01, 39.83], [-4.55, 1.68, 39.83], [-3.59, 0.0, 39.36], [-0.56, 5.26, 38.79], [-4.27, 3.12, 38.79], [-0.56, 0.97, 38.79], [-1.24, 4.09, 37.67], [-2.91, 3.11, 37.67], [-1.23, 2.15, 37.67], [-3.59, 0.0, 37.11], [-2.61, 1.67, 36.63], [-0.14, 3.13, 36.63], [-2.63, 4.55, 36.63], [-0.97, 4.56, 35.95], [-3.45, 3.1, 35.95], [-0.96, 1.68, 35.95], [-5.39, -3.11, 35.47], [-2.35, 2.15, 34.91], [-0.68, 3.12, 34.91], [-2.35, 4.08, 34.91], [-3.03, 0.97, 33.78], [-4.71, 0.0, 33.79], [-3.03, -0.96, 33.78], [-5.39, -3.11, 33.22], [-4.41, -1.44, 32.75], [-1.93, 0.01, 32.74], [-4.43, 1.43, 32.74], [-2.77, 1.44, 32.06], [-5.25, -0.01, 32.06], [-2.75, -1.43, 32.06], [-1.79, 3.11, 31.62], [-4.16, -0.97, 31.03], [-2.47, -0.01, 31.03], [-4.15, 0.98, 31.03], [-4.86, -2.13, 29.91], [-1.11, -0.03, 29.91], [-4.8, 2.17, 29.91], [-1.8, 3.11, 29.37], [-0.78, 4.74, 28.88], [-3.71, 3.18, 28.89], [-0.89, 1.42, 28.89], [-4.63, -1.58, 28.24], [-1.69, -0.1, 28.24], [-4.44, 1.7, 28.24], [-3.59, 0.0, 27.7], [-0.39, 5.22, 27.21], [-4.32, 3.28, 27.22], [-0.67, 0.85, 27.22]], "relaxed_positions_A": [[-3.59, 2.07, 6.59], [-3.59, -0.01, 7.39], [-1.79, 1.04, 8.13], [-3.59, -0.0, 9.53], [-1.8, 1.03, 10.28], [-3.59, 2.07, 11.01], [-1.8, 1.04, 12.48], [-3.59, 2.07, 13.21], [-3.59, 0.0, 13.94], [-3.59, 2.07, 15.41], [-3.59, 0.0, 16.14], [-1.8, 1.04, 16.88], [-3.59, 0.0, 18.34], [-1.8, 1.04, 19.08], [-3.59, 2.07, 19.81], [-1.78, 1.06, 21.28], [-3.59, 2.03, 21.98], [-3.61, 0.01, 22.63], [-3.43, 2.01, 24.27], [-3.8, 0.1, 24.9], [-1.21, 1.47, 26.18], [-5.39, -1.04, 6.59], [-0.0, 6.21, 7.39], [-3.59, 4.15, 8.13], [-5.39, 3.11, 9.53], [-3.6, -2.08, 10.28], [-5.39, -1.04, 11.01], [-3.59, -2.07, 12.48], [-5.39, -1.04, 13.21], [0.0, 0.0, 13.94], [-5.39, -1.04, 15.41], [0.0, 0.0, 16.14], [-3.59, -2.07, 16.88], [0.0, 0.0, 18.34], [-3.59, -2.07, 19.08], [-5.39, -1.04, 19.81], [-3.59, 4.12, 21.28], [-5.37, -1.0, 21.99], [-5.39, 3.09, 22.73], [-5.27, -1.16, 24.24], [0.03, -0.18, 24.81], [-3.62, 3.51, 26.13], [-1.79, 5.19, 6.59], [-1.8, 3.1, 7.39], [-5.39, 1.04, 8.13], [-1.8, 3.11, 9.53], [-0.0, 4.15, 10.28], [-1.8, 5.18, 11.01], [0.0, 4.15, 12.48], [-1.8, 5.19, 13.21], [-1.8, 3.11, 13.94], [-1.8, 5.19, 15.41], [-1.8, 3.11, 16.14], [0.0, 4.15, 16.88], [-1.8, 3.11, 18.34], [0.0, 4.15, 19.08], [-1.8, 5.19, 19.81], [-0.03, 4.15, 21.24], [-1.8, -1.06, 22.03], [-1.79, 3.12, 22.79], [-2.04, -0.88, 24.3], [-1.66, 3.17, 24.95], [-0.55, 4.51, 26.24], [-3.12, 0.9, 45.46], [-4.52, 0.09, 45.46], [-3.12, -0.72, 45.46], [-5.38, -3.03, 45.2], [-4.46, -1.43, 44.58], [-1.84, 0.09, 44.58], [-4.46, 1.6, 44.57], [-2.73, 1.56, 43.91], [-5.29, 0.09, 43.91], [-2.73, -1.39, 43.91], [-1.79, 3.2, 43.42], [-4.14, -0.88, 42.88], [-2.47, 0.08, 42.88], [-4.14, 1.05, 42.88], [-4.82, -2.05, 41.76], [-1.12, 0.08, 41.76], [-4.81, 2.22, 41.76], [-1.79, 3.2, 41.16], [-0.81, 4.87, 40.73], [-3.72, 3.21, 40.73], [-0.83, 1.52, 40.73], [-4.56, -1.58, 40.04], [-1.65, 0.08, 40.04], [-4.54, 1.77, 40.04], [-3.58, 0.09, 39.57], [-0.55, 5.34, 39.0], [-4.26, 3.2, 39.0], [-0.55, 1.05, 39.0], [-1.23, 4.17, 37.88], [-2.9, 3.2, 37.88], [-1.23, 2.23, 37.88], [-3.58, 0.09, 37.32], [-2.61, 1.76, 36.84], [-0.13, 3.21, 36.84], [-2.63, 4.63, 36.84], [-0.97, 4.64, 36.16], [-3.45, 3.19, 36.16], [-0.95, 1.77, 36.16], [-5.38, -3.02, 35.68], [-2.34, 2.23, 35.12], [-0.67, 3.2, 35.12], [-2.35, 4.16, 35.12], [-3.03, 1.06, 34.0], [-4.7, 0.08, 34.0], [-3.02, -0.88, 34.0], [-5.38, -3.03, 33.43], [-4.4, -1.35, 32.96], [-1.93, 0.1, 32.96], [-4.42, 1.52, 32.96], [-2.76, 1.53, 32.28], [-5.24, 0.08, 32.28], [-2.75, -1.34, 32.27], [-1.79, 3.2, 31.8], [-4.15, -0.88, 31.23], [-2.46, 0.08, 31.23], [-4.14, 1.06, 31.23], [-4.83, -2.04, 30.09], [-1.11, 0.07, 30.1], [-4.79, 2.24, 30.11], [-1.78, 3.2, 29.54], [-0.78, 4.85, 29.08], [-3.71, 3.25, 29.06], [-0.86, 1.5, 29.06], [-4.6, -1.52, 28.39], [-1.69, 0.01, 28.41], [-4.46, 1.77, 28.42], [-3.59, 0.09, 27.79], [-0.43, 5.33, 27.41], [-4.32, 3.31, 27.36], [-0.62, 0.95, 27.36]], "largest_force_eV_per_A": 0.048}, "run_times": ["structure search with the learned potential PET-MAD and D3 (133 atoms): 445 s on 16 vCPUs (AMD EPYC).", "r²SCAN+rVV10 potentials and edges of a bulk crystal in our DFT code, 2 runs (3 to 14 atoms): 3 s each on 16 vCPUs (AMD EPYC).", "HSE06 band edges of a bulk crystal in our DFT code, 2 runs (3 to 14 atoms): 7 to 8 s each on 16 vCPUs (AMD EPYC, Intel Xeon).", "r²SCAN+rVV10 relaxation of a slab in our DFT code, 4 runs (63 to 133 atoms): 76 to 828 s each on 16 vCPUs (AMD EPYC, Intel Xeon).", "r²SCAN+rVV10 single point of a slab in our DFT code, 3 runs (63 to 133 atoms): 20 to 127 s each on 16 vCPUs (Intel Xeon)."]}